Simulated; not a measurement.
{"capacitor": "A film of polar (Pca2₁) Hf₀.₅Zr₀.₅O₂ (001), 8 cation planes thick, at the polar bulk's lattice, between Co-ended CoSi₂(001) electrodes, polarised upwards, with one O moved from the film's outermost layer into the electrode at the top face", "model": "It's a periodic stack at 0 K, which starts as one domain with abrupt, coherent interfaces, though the search may move their outermost anions. One slab of the electrode joins the film's top to the next image's bottom, which shorts the capacitor. The cell's area is 52.8 Å², each plane has 4 of the film's cations, and the electrodes are strained onto it. The alloy is one ordered arrangement, with the same composition in every layer, so its gap can differ from a random alloy's. Unless a change is named, the film starts stoichiometric, with each face ending in half of a plane of O, one for each outermost cation. Polarisation is counted from the cubic fluorite's, with every O kept between its two planes of cations.", "method": "Plane-wave PAW DFT in VASP 6.6.1 at 520 eV, with 4 irreducible k-points, Gaussian smearing of 0.15 eV and no spin. For each face the learned potential PET-MAD proposed structures, from a basin-hopping search of the registry and the outermost atoms' places, at one orientation of the electrode. Where it found several low ones, they were ranked by three DFT steps each, in a film of 6 cation planes whose middle was held as in the bulk. The whole stack's atoms and its third cell vector were then relaxed in r²SCAN+rVV10, with PET-MAD proposing the steps. Every other method is a single point on that structure. In that relaxed stack PET-MAD tried 12 anions to take and 24 places for the atom. After three DFT steps its best starts had 0.07 eV and 0.00 eV over the one that was relaxed in r²SCAN+rVV10, as a neutral cell. The defect repeats every 53 Å² (1.9×10¹⁴ cm⁻²), with its nearest image 7.3 Å away. A defect can trade electrons with the electrodes, and a charged one is then a sheet of charge, which can cost more than a dilute one would. No atom enters or leaves the cell. Where atoms took each other's sites, the defect is given where it ended. The emptied site is carried with the cation planes beside it. The bands' shifts are those of the electrostatic potential at the cations. A barrier is the distance from the Fermi level to the film's band edge, extrapolated to its outermost cations along the straight line of the electrostatic potential at its middle's atoms, whose slope is the field. In a polar (001) fluorite that line is fitted with a tail from each face, which falls to 31% a plane, so its field is the one that the middle would have without the faces' distortions. r²SCAN+rVV10's edges are those of a crystal that repeats the film's middle, on a Γ-centred mesh and without spin–orbit coupling. A layer's offset is null where it lacks a fifth or more of the bulk's anions. The outermost layer has the O on both sides of the outermost cations.", "known_errors": "Against measurements of which electrode takes more oxygen from Hf₀.₅Zr₀.₅O₂, three of four pairs are in the right order, which just misses our mark. TiN rightly comes before RuO₂, Mo and Pt, but W wrongly comes after Pt, by 0.3 eV (9%). Faces of nearly the same energy can have very different barriers, and the search can miss a lower one. Between HfO₂, Hf₀.₅Zr₀.₅O₂ and ZrO₂ on one electrode, beyond the usual shift between those films, 30% of the barriers differed by over 0.25 eV (14% of their mean), and the worst by 2.5 eV, which can reverse the change on switching. So such a difference may come from the face that was found, and not from the film or electrode.", "numerical_checks": "The relaxation took 4 DFT points, and left a largest force of 0.026 eV/Å. A single point with spin ended with no moment over 0.05 µB.", "doubts": ["The electrode is strained by up to 5.1%."], "the_film's_bulk": {"lattice": "stress-free", "atoms_in_its_cell": 12, "that_cell's_r²SCAN+rVV10_edges_A": [5.245, 5.035, 5.057], "angles_deg": [90.0, 90.0, 90.0], "gaps_eV": {"r²SCAN+rVV10": 4.59, "PBEsol": 4.03, "LDA": 3.97, "RPBE": 4.14, "TASK": 5.33, "HSE06": 5.75}, "the_polar_phase's_r²SCAN+rVV10_polarisation_across_the_film_uC_per_cm2": 54.7, "its_PBEsol_optical_permittivity": 5.22}, "the_electrodes": {"crystal": "fluorite-type CoSi₂", "face": "Co-ended CoSi₂(001)", "r²SCAN+rVV10_bulk_a_b_c_A": [5.307, 5.307, 5.307], "principal_strains_to_fit_the_film_percent": [-1.2, -5.1], "atomic_planes": 7, "atoms_in_its_first_plane": {"Co": 4}}, "energy_to_make_it_eV": {"r²SCAN+rVV10": 3.61, "PBEsol": 3.31, "LDA": 3.34, "RPBE": 3.26, "the_methods_agree_in_sign": "yes", "PBEsol_on_a_finer_k-mesh": 3.31}, "without_the_defect": {"outcome": "It stays polar, with 126% of the bulk's polarisation across its middle.", "r²SCAN+rVV10_barriers_at_the_bottom_and_top_eV": {"for_electrons": [1.48, 3.01], "for_holes": [3.15, 1.62]}, "r²SCAN+rVV10_upward_field_MV_per_cm": 8.8}, "r²SCAN+rVV10_surroundings": {"the_emptied_site": {"height_above_the_bottom_cation_plane_A": 17.46, "its_nearest_atoms_before_A": "Co 1.91; Hf 2.01; Zr 2.08; Hf 2.48; O 2.54; O 2.56; O 2.62; O 2.63", "and_after_A": "Co 1.59; Hf 1.93; Zr 2.12; O 2.42; O 2.52; O 2.53; Hf 2.61; O 2.62"}, "the_moved_or_added_atom": {"height_above_the_bottom_cation_plane_A": 21.82, "its_nearest_atoms_A": "Si 1.69; Si 1.70; Co 1.85; Co 2.74; Si 2.79; Si 2.80; Si 2.80; Si 2.88", "Bader_charge_e": -1.57, "depth_past_the_electrode's_first_plane_of_metal_A": 2.73}, "electrons_that_the_electrode's_own_atoms_gain_at_the_bottom_and_top_by_Bader": [0.12, -0.87], "cation_planes_from_the_bottom": {"height_A": [0.0, 2.51, 5.04, 7.56, 10.08, 12.59, 15.07, 17.44], "cations'_offset_above_their_layer's_anions_A": [null, 0.34, 0.35, 0.35, 0.35, 0.36, 0.38, null], "that_offset_in_the_bulk_A": [0.29, 0.29, 0.29, 0.29, 0.29, 0.29, 0.29, 0.29], "states_at_the_Fermi_level_per_eV_and_cation": [0.038, 0.0025, 0.00021, 2.1e-05, 6.9e-05, 0.00075, 0.012, 0.15], "cations'_mean_Bader_charge_e": [2.61, 2.67, 2.67, 2.67, 2.67, 2.67, 2.66, 2.31], "that_offset_without_the_defect_A": [null, 0.35, 0.36, 0.36, 0.36, 0.37, 0.4, null], "the_defect's_shift_of_the_bands_against_the_Fermi_level_eV": [-0.08, -0.12, -0.16, -0.19, -0.22, -0.24, -0.18, -0.05]}}, "r²SCAN+rVV10_structure": {"formula": "O64Zr16Hf16Co16Si24", "cell_A": [[5.247, 5.035, 0.0], [-5.244, 5.035, 0.0], [2.684, 2.569, 29.919]], "only_these_atoms_are_printed": "those within 4.5 Å of the defect", "the_emptied_site_x_y_z_A": [-0.5, 5.78, 17.46], "atoms_x_y_z_A": "O -0.63 5.90 13.09; O -1.37 3.58 13.83; O 1.27 4.05 13.83; Hf -0.19 4.97 14.99; Zr 2.41 7.68 15.09; Zr 2.42 2.68 15.11; O 3.13 5.79 15.37; O -2.03 5.85 15.45; O 0.48 6.81 15.51; O -1.29 3.66 16.35; O -4.00 4.12 16.36; O 1.27 4.17 16.39; O -1.32 8.63 16.45; O 2.20 7.08 17.31; O -3.15 7.03 17.38; Zr -2.50 5.11 17.40; Hf 0.18 7.58 17.42; Hf 0.16 2.67 17.44; Zr 2.78 5.14 17.49; Co -0.38 5.26 18.96; Co -2.68 2.78 19.04; Co -2.59 7.51 19.14; Co -0.04 0.11 19.23; Si 1.18 6.41 20.07; Si 1.12 3.91 20.12; Si -1.14 8.69 20.33; Si -1.43 1.46 20.42; Si -1.41 3.92 20.45; Si -3.94 3.89 20.53; Si 1.25 1.38 20.60; Si -1.38 6.34 20.63; Co 2.13 5.42 21.82; O 3.44 4.12 21.82; Co -0.07 2.73 21.88; Co 0.25 7.35 21.89; Co -2.66 5.12 21.99; Si 1.24 1.40 23.27; Si -1.45 1.44 23.29; Si -3.96 3.86 23.32; Si -1.18 8.72 23.34; Si -1.33 6.35 23.37; Si 1.15 3.91 23.43; Si 1.26 6.38 23.59; Co 5.12 5.13 24.62; Co 2.57 2.69 24.68; Si 3.85 3.91 26.25"}, "run_times": ["r²SCAN+rVV10 relaxation of the film's bulk crystal in VASP (12 atoms): 974 s on 32 vCPUs (AMD EPYC).", "r²SCAN+rVV10, PBEsol, LDA, RPBE, TASK band edges of the film's bulk crystal in VASP (12 atoms): 110 s on 32 vCPUs (AMD EPYC).", "HSE06 band edges of the film's bulk crystal in VASP (12 atoms): 2,856 s on 32 vCPUs (AMD EPYC).", "r²SCAN+rVV10 Berry phases and PBEsol optical permittivity of the film's bulk crystal in VASP (12 atoms): 1,084 s on 32 vCPUs (AMD EPYC).", "r²SCAN+rVV10 relaxation of an electrode's bulk crystal in VASP (12 atoms): 708 s on 16 vCPUs (AMD EPYC).", "search for an interface's structure with the learned potential PET-MAD, 2 runs (88 atoms): 374 to 718 s each on 32 vCPUs (AMD EPYC, Intel Xeon).", "first relaxation of a capacitor with the learned potential PET-MAD, 5 runs (112 to 136 atoms): 13 to 20 s each on 8 vCPUs (AMD EPYC, Intel Xeon).", "r²SCAN+rVV10 relaxation of a capacitor in VASP, with steps from PET-MAD, 7 runs (112 to 136 atoms): 2,034 to 4,081 s each on 32 vCPUs (AMD EPYC, Intel Xeon).", "search for a defect's site with the learned potential PET-MAD, 2 runs (136 atoms): 239 to 291 s each on 32 vCPUs (AMD EPYC).", "r²SCAN+rVV10 single point of a capacitor in VASP, with Bader charges by critic2, 2 runs (136 atoms): 1,648 to 1,669 s each on 32 vCPUs (AMD EPYC).", "PBEsol, LDA, RPBE single points of a capacitor in VASP, 2 runs (136 atoms): 1,293 to 1,811 s each on 32 vCPUs (AMD EPYC).", "PBEsol single point of a capacitor in VASP, 2 runs (136 atoms): 839 to 1,342 s each on 32 vCPUs (AMD EPYC).", "r²SCAN+rVV10 single point of a capacitor with spin in VASP, 2 runs (136 atoms): 2,858 to 3,156 s each on 32 vCPUs (AMD EPYC, Intel Xeon).", "single points of a capacitor in VASP, with no result: 1,564 s on 32 vCPUs (AMD EPYC).", "r²SCAN+rVV10 band edges and Berry phase of a crystal that repeats the film's middle in VASP (12 atoms): 91 s on 32 vCPUs (AMD EPYC)."]}